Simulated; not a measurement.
{"formula": "Sc2RhSi", "space_group": "Amm2", "property": "plasma frequency and Fermi velocity", "method": {"name": "r²SCAN", "program": "The DFT code and BoltzTraP2 26.3.1", "known_error": "In our tests on 28 metals, its plasma frequencies missed the measured ones by 13% in the median and were mostly too high, most of all in the magnets Fe and FeSn, at 1.7 and 2.6 times the measured."}, "notes": ["BoltzTraP2 interpolated the bands from 478 irreducible k-points. The sums over the Fermi surface are at 300 K, without spin–orbit coupling. The plasma frequency is Drude's, unscreened. All electrons are taken to have one mean free path λ, which isn't calculated. Correlations that make electrons heavier are left out."], "caution": "The crystal's structure or ground state is in some doubt; see the notes after the results.", "structure": {"cell": {"a": 4.184, "b": 3.381, "c": 10.178}, "sites": [["Sc", "2a", 0, 0, 0], ["Sc", "2b", 0.5, 0, 0.2924], ["Rh", "2a", 0, 0, 0.7206], ["Si", "2b", 0.5, 0, 0.5735]], "relaxed_in": "r²SCAN", "starting_structure": "a guess, made by putting other elements into a known structure and scaling its cell"}, "values": {"plasma_frequency_eV": 3.21, "rms_fermi_velocity_1e5_m_per_s": 3.28, "resistivity_times_mean_free_path_1e-16_ohm_m2": 17.2, "lowest_plasma_frequency_eV": 2.26, "highest_plasma_frequency_eV": 4.27, "resistivity_times_mean_free_path_along_best_axis_1e-16_ohm_m2": 11.8, "resistivity_times_mean_free_path_along_worst_axis_1e-16_ohm_m2": 26.8}, "ground_state": {"method": "r²SCAN", "program": "dft", "energy_above_hull_meV_per_atom": 118, "magnetic_order": "none"}, "notes_on_the_results": {"notes": ["The plasma frequency is 4.27 eV along b, 2.75 along a and 2.26 along c, with a root mean square of 3.21. On their own k-mesh, these sums have 0.66 states per eV and atom at the Fermi level.", "The resistivity times λ is 11.8 × 10⁻¹⁶ Ω m² along b, 19.0 along a and 26.8 along c, with a harmonic mean of 17.2.", "The remaining notes are on the crystal's structure and ground state.", "The crystal's relaxation moved far from the starting structure."]}, "run_times": {"this_property": ["r²SCAN single point with band energies, 3 runs (4 atoms, 576 k-points): from 10 s (bands at 192 k-points) to 16 s (bands at 320 k-points) on 4 vCPUs (AMD EPYC), summing to 39 s.", "BoltzTraP2, band interpolation and Boltzmann transport, 2 runs (4 atoms, 4 bands): 4 s (192 irreducible k-points) and 7 s (478 irreducible k-points) on 4 vCPUs (Intel Xeon).", "Together these used 3.3 vCPU-minutes."]}}